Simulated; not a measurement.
{"formula": "Sc8RhAu2", "space_group": "C2/m", "property": "plasma frequency and Fermi velocity", "method": {"name": "r²SCAN", "program": "The DFT code and BoltzTraP2 26.3.1", "known_error": "In our tests on 28 metals, its plasma frequencies missed the measured ones by 13% in the median and were mostly too high, most of all in the magnets Fe and FeSn, at 1.7 and 2.6 times the measured."}, "notes": ["BoltzTraP2 interpolated the bands from 2093 irreducible k-points. The sums over the Fermi surface are at 300 K, without spin–orbit coupling. The plasma frequency is Drude's, unscreened. All electrons are taken to have one mean free path λ, which isn't calculated. Correlations that make electrons heavier are left out.", "These are the figures of the magnetic order that is given, and can change much with that order."], "caution": "The crystal's structure or ground state is in some doubt; see the notes after the results.", "structure": {"cell": {"a": 15.999, "b": 4.806, "c": 6.404, "beta": 109.02}, "sites": [["Sc", "4i", 0.0939, 0, 0.4406], ["Sc", "4i", 0.1615, 0, 0.9602], ["Sc", "4i", 0.3036, 0, 0.707], ["Sc", "4i", 0.4745, 0, 0.2155], ["Rh", "2a", 0, 0, 0], ["Au", "4i", 0.3169, 0, 0.2975]], "relaxed_in": "r²SCAN", "starting_structure": "a guess, made by putting other elements into a known structure and scaling its cell"}, "values": {"plasma_frequency_eV": 1.36, "rms_fermi_velocity_1e5_m_per_s": 2.0, "resistivity_times_mean_free_path_1e-16_ohm_m2": 57.2, "lowest_plasma_frequency_eV": 1.29, "highest_plasma_frequency_eV": 1.47, "resistivity_times_mean_free_path_along_best_axis_1e-16_ohm_m2": 52.1, "resistivity_times_mean_free_path_along_worst_axis_1e-16_ohm_m2": 61.4, "spin_polarisation_of_current_percent": 66}, "ground_state": {"method": "r²SCAN", "program": "dft", "energy_above_hull_meV_per_atom": 13, "magnetic_order": "ferromagnetic", "kind_of_order_is_decided_in_this_method": false}, "notes_on_the_results": {"notes": ["The plasma frequency is 1.47 eV at 21° from [10−1], 1.31 at 27° from [101] and 1.29 along b, with a root mean square of 1.36.", "The resistivity times λ is 52.1 × 10⁻¹⁶ Ω m² at 2° from [10−1], 59.0 along b and 61.4 at 21° from the normal to the ab plane, with a harmonic mean of 57.2.", "The mean plasma frequency is 1.24 eV for the majority spin and 0.56 eV for the minority spin, which add in squares. In these sums the two spins have 0.32 and 0.05 states per eV and atom, with root-mean-square velocities of 1.97 and 2.18 × 10⁵ m/s. With one relaxation time, the current's spin polarisation is 66%, in favour of the majority spin.", "The remaining notes are on the crystal's structure and ground state.", "The magnetic order is undecided, since the lowest states are too close to rank with confidence. DFT often gives a metal weak moments that the real one lacks, so this one's may not be real."]}, "run_times": {"this_property": ["r²SCAN single point with band energies, 11 runs (11 atoms, 400 k-points, spin-polarised): from 40 s (bands at 94 k-points) to 1.9 min (bands at 320 k-points) on 16 vCPUs (AMD EPYC), summing to 12 min.", "BoltzTraP2, band interpolation and Boltzmann transport, 4 runs (11 atoms): from 4 s (14 bands, 94 irreducible k-points) to 22 s (15 bands, 2,093 irreducible k-points) on 4 vCPUs (AMD EPYC), summing to 37 s.", "Together these used 3.2 vCPU-hours."]}}